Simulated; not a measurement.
{"series": "Wet etching of Si(SiH₃)₂(OH)–SiH₃ by water", "what_changes": "the number of explicit waters", "about": "These values are gathered from the members' own records, and the series may have further members that aren't given here. A pair of members is compared in the methods that have both. The methods disagree on it if two put it in opposite orders, each by more than any stated margin, and it's otherwise too close to tell if one is within that margin. Signs are counted likewise. A percentage is null where the mean size is within the margin. Agreement between methods doesn't show that they're right.", "quantities": [{"quantity": "the free-energy barrier at 25 °C, in kJ/mol, as the largest rise from the separate reactants, their complex or an intermediate", "methods_and_checks": ["Each cluster is a free molecule, whose name gives the bond that breaks after a dash, or as atoms 1 and 2 of its SMILES, and one step's rate isn't a film's etch rate. The functionals' values are def2-TZVPD single points by PySCF 2.15.1, in SMD water unless another continuum is named, on B3LYP-D4's structures, which a learned potential proposed, and with B3LYP-D4's vibrations. Any CCSD(T) is Psi4 1.11's DLPNO, with MP2's correction to the basis limit and ωB97M-V's solvation. The separate reactants are the cluster alone, and the etchant with its waters, each at 1 mol/L but for water, which is pure. Every method's barrier is along the path whose top is the lowest found by ωB97M-V, though it may start from a minimum beside that path, and every method's highest free energy is on that same path, which needn't be the lowest by the other methods. These calculations missed their check against measurements. ωB97M-V's barriers are 13 kJ/mol (17%) off on average for molecules in water, and order 49 of 53 clearly different pairs rightly, but its differences are about as far off as the measured ones are large. Against films' etch rates it's 27 kJ/mol (30%) off for Si, Ge and their compounds, and 44 (54%) too low for metals' oxides. It orders only 24 of 35 clear pairs of films rightly, and wrongly makes nitride faster than silica in dilute HF, and Ge slower than Si in H₂O₂."], "members": [{"member": "no further water molecules", "note": "Direct. Its record lists a doubt.", "ωB97M-V": 146.4, "PBE0-D3(BJ)": 149.6, "r²SCAN-D4": 149.1, "LC-ωPBE-D3(BJ)": 162.3, "CCSD(T)": 161.0, "ωB97M-V in C-PCM": 149.4}, {"member": "1 further water molecule", "note": "Direct.", "ωB97M-V": 130.4, "PBE0-D3(BJ)": 129.6, "r²SCAN-D4": 126.5, "LC-ωPBE-D3(BJ)": 143.9, "CCSD(T)": 145.7, "ωB97M-V in C-PCM": 133.8}, {"member": "2 further water molecules", "note": "Direct.", "ωB97M-V": 119.4, "PBE0-D3(BJ)": 118.6, "r²SCAN-D4": 111.7, "LC-ωPBE-D3(BJ)": 135.1, "CCSD(T)": 136.9, "ωB97M-V in C-PCM": 129.0}, {"member": "3 further water molecules", "note": "Associative.", "ωB97M-V": 105.1, "PBE0-D3(BJ)": 104.5, "r²SCAN-D4": 101.2, "LC-ωPBE-D3(BJ)": 119.3, "CCSD(T)": 119.2, "ωB97M-V in C-PCM": 115.5}, {"member": "4 further water molecules", "note": "Associative.", "ωB97M-V": 102.1, "PBE0-D3(BJ)": 101.7, "r²SCAN-D4": 94.8, "LC-ωPBE-D3(BJ)": 114.2, "ωB97M-V in C-PCM": 113.5}, {"member": "6 further water molecules", "note": "Associative.", "ωB97M-V": 95.4, "PBE0-D3(BJ)": 87.7, "r²SCAN-D4": 84.4, "LC-ωPBE-D3(BJ)": 104.3, "ωB97M-V in C-PCM": 102.9}], "agreement": {"margin": 4.0, "all methods": {"on_each_member's_sign": {"agree": 6, "disagree": 0}, "on_each_pair's_order": {"agree": 14, "disagree": 0, "too_close_to_tell": 1}}, "PBE0-D3(BJ) against ωB97M-V": {"on_each_member's_sign": {"agree": 6, "disagree": 0}, "on_each_pair's_order": {"agree": 14, "disagree": 0, "too_close_to_tell": 1}, "mean_difference": -1.18, "mean_absolute_difference_as_percent_of_the_mean_size": 1.9, "mean_absolute_difference_in_changes_between_members_as_percent_of_their_mean_size": 15.8}, "r²SCAN-D4 against ωB97M-V": {"on_each_member's_sign": {"agree": 6, "disagree": 0}, "on_each_pair's_order": {"agree": 14, "disagree": 0, "too_close_to_tell": 1}, "mean_difference": -5.18, "mean_absolute_difference_as_percent_of_the_mean_size": 5.2, "mean_absolute_difference_in_changes_between_members_as_percent_of_their_mean_size": 23.5}, "LC-ωPBE-D3(BJ) against ωB97M-V": {"on_each_member's_sign": {"agree": 6, "disagree": 0}, "on_each_pair's_order": {"agree": 14, "disagree": 0, "too_close_to_tell": 1}, "mean_difference": 13.4, "mean_absolute_difference_as_percent_of_the_mean_size": 11.5, "mean_absolute_difference_in_changes_between_members_as_percent_of_their_mean_size": 13.1}, "ωB97M-V in C-PCM against ωB97M-V": {"on_each_member's_sign": {"agree": 6, "disagree": 0}, "on_each_pair's_order": {"agree": 14, "disagree": 0, "too_close_to_tell": 1}, "mean_difference": 7.55, "mean_absolute_difference_as_percent_of_the_mean_size": 6.5, "mean_absolute_difference_in_changes_between_members_as_percent_of_their_mean_size": 18.4}, "CCSD(T) against ωB97M-V": {"on_each_member's_sign": {"agree": 4, "disagree": 0}, "on_each_pair's_order": {"agree": 6, "disagree": 0}, "mean_difference": 15.4, "mean_absolute_difference_as_percent_of_the_mean_size": 12.3, "mean_absolute_difference_in_changes_between_members_as_percent_of_their_mean_size": 8.1}}}, {"quantity": "the path's highest free energy above the separate reactants at 25 °C, in kJ/mol", "methods_and_checks": ["Each cluster is a free molecule, whose name gives the bond that breaks after a dash, or as atoms 1 and 2 of its SMILES, and one step's rate isn't a film's etch rate. The functionals' values are def2-TZVPD single points by PySCF 2.15.1, in SMD water unless another continuum is named, on B3LYP-D4's structures, which a learned potential proposed, and with B3LYP-D4's vibrations. Any CCSD(T) is Psi4 1.11's DLPNO, with MP2's correction to the basis limit and ωB97M-V's solvation. The separate reactants are the cluster alone, and the etchant with its waters, each at 1 mol/L but for water, which is pure. Every method's barrier is along the path whose top is the lowest found by ωB97M-V, though it may start from a minimum beside that path, and every method's highest free energy is on that same path, which needn't be the lowest by the other methods. These calculations missed their check against measurements. ωB97M-V's barriers are 13 kJ/mol (17%) off on average for molecules in water, and order 49 of 53 clearly different pairs rightly, but its differences are about as far off as the measured ones are large. Against films' etch rates it's 27 kJ/mol (30%) off for Si, Ge and their compounds, and 44 (54%) too low for metals' oxides. It orders only 24 of 35 clear pairs of films rightly, and wrongly makes nitride faster than silica in dilute HF, and Ge slower than Si in H₂O₂."], "members": [{"member": "no further water molecules", "ωB97M-V": 146.4, "PBE0-D3(BJ)": 149.6, "r²SCAN-D4": 149.1, "LC-ωPBE-D3(BJ)": 162.3, "CCSD(T)": 161.0, "ωB97M-V in C-PCM": 149.4}, {"member": "1 further water molecule", "ωB97M-V": 130.4, "PBE0-D3(BJ)": 129.6, "r²SCAN-D4": 126.5, "LC-ωPBE-D3(BJ)": 143.9, "CCSD(T)": 145.7, "ωB97M-V in C-PCM": 133.8}, {"member": "2 further water molecules", "ωB97M-V": 119.4, "PBE0-D3(BJ)": 118.6, "r²SCAN-D4": 111.7, "LC-ωPBE-D3(BJ)": 135.1, "CCSD(T)": 136.9, "ωB97M-V in C-PCM": 129.0}, {"member": "3 further water molecules", "ωB97M-V": 105.1, "PBE0-D3(BJ)": 104.5, "r²SCAN-D4": 101.2, "LC-ωPBE-D3(BJ)": 119.3, "CCSD(T)": 119.2, "ωB97M-V in C-PCM": 115.5}, {"member": "4 further water molecules", "ωB97M-V": 102.1, "PBE0-D3(BJ)": 101.7, "r²SCAN-D4": 94.8, "LC-ωPBE-D3(BJ)": 114.2, "ωB97M-V in C-PCM": 113.5}, {"member": "6 further water molecules", "ωB97M-V": 95.4, "PBE0-D3(BJ)": 87.7, "r²SCAN-D4": 84.4, "LC-ωPBE-D3(BJ)": 104.3, "ωB97M-V in C-PCM": 102.9}], "agreement": {"margin": 4.0, "all methods": {"on_each_member's_sign": {"agree": 6, "disagree": 0}, "on_each_pair's_order": {"agree": 14, "disagree": 0, "too_close_to_tell": 1}}, "PBE0-D3(BJ) against ωB97M-V": {"on_each_member's_sign": {"agree": 6, "disagree": 0}, "on_each_pair's_order": {"agree": 14, "disagree": 0, "too_close_to_tell": 1}, "mean_difference": -1.18, "mean_absolute_difference_as_percent_of_the_mean_size": 1.9, "mean_absolute_difference_in_changes_between_members_as_percent_of_their_mean_size": 15.8}, "r²SCAN-D4 against ωB97M-V": {"on_each_member's_sign": {"agree": 6, "disagree": 0}, "on_each_pair's_order": {"agree": 14, "disagree": 0, "too_close_to_tell": 1}, "mean_difference": -5.18, "mean_absolute_difference_as_percent_of_the_mean_size": 5.2, "mean_absolute_difference_in_changes_between_members_as_percent_of_their_mean_size": 23.5}, "LC-ωPBE-D3(BJ) against ωB97M-V": {"on_each_member's_sign": {"agree": 6, "disagree": 0}, "on_each_pair's_order": {"agree": 14, "disagree": 0, "too_close_to_tell": 1}, "mean_difference": 13.4, "mean_absolute_difference_as_percent_of_the_mean_size": 11.5, "mean_absolute_difference_in_changes_between_members_as_percent_of_their_mean_size": 13.1}, "ωB97M-V in C-PCM against ωB97M-V": {"on_each_member's_sign": {"agree": 6, "disagree": 0}, "on_each_pair's_order": {"agree": 14, "disagree": 0, "too_close_to_tell": 1}, "mean_difference": 7.55, "mean_absolute_difference_as_percent_of_the_mean_size": 6.5, "mean_absolute_difference_in_changes_between_members_as_percent_of_their_mean_size": 18.4}, "CCSD(T) against ωB97M-V": {"on_each_member's_sign": {"agree": 4, "disagree": 0}, "on_each_pair's_order": {"agree": 6, "disagree": 0}, "mean_difference": 15.4, "mean_absolute_difference_as_percent_of_the_mean_size": 12.3, "mean_absolute_difference_in_changes_between_members_as_percent_of_their_mean_size": 8.1}}}]}